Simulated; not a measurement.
{"formula": "Nb12NiIn3", "space_group": "Pmmm", "property": "magnetic ground state among collinear orders", "method": {"name": "r²SCAN", "program": "dft", "known_error": "On metals of V to Ni other than oxides and halides in our tests, it told rightly whether a magnet has a net moment or is an antiferromagnet in 82 of 96, made strong magnets' net moments 14% too large on average, and gave moments to 13 of 22 that have no magnetic order. Its competing phases and elements may have used any of our builds. Put on one zero, their energies agreed within 0.13 meV per atom in nine of ten, but about one magnetic run in fifty ended in another state."}, "notes": ["The moments are spins alone, and a site's is that within a sphere whose radius is about 0.4 of its atom's shortest bond.", "A label such as Nb1 counts that element's sites, in the structure's order.", "Plain r²SCAN's moments in the antiferromagnetic metals that we tested were about right where the measured ones are large, but 1 to 2 μB too high where those are about 2 μB or less. Plain r²SCAN also gives moments, small or large, to many metals that have no magnetic order."], "caution": "Some of these results are doubtful; see the notes after them.", "values": {"magnetic_order": "antiferromagnetic", "kind_of_order_is_decided_in_this_method": false, "net_moment_μB_per_formula_unit": 0.0, "site_moments_μB": {"Nb1": [0.08, -0.08], "Nb3": [0.08, -0.08], "Nb5": [0.04, -0.04], "Ni": [0.37, -0.37]}, "list_of_orders": [{"order": "the ground state's order (spins opposed in none of the Ni–Ni pairs at 5.24 Å and all at 10.55 Å)", "energy_meV_per_magnetic_atom": -1.0}, {"order": "parallel spins", "energy_meV_per_magnetic_atom": 0}, {"order": "spins opposed in half of the Ni–Ni pairs at 5.24 Å and none at 10.55 Å (0.2 μB on Ni)", "energy_meV_per_magnetic_atom": 9.5}, {"order": "spins opposed in half of the Ni–Ni pairs at 5.24 Å and all at 10.55 Å (0.2 μB on Ni)", "energy_meV_per_magnetic_atom": 11.2}]}, "structure": {"cell": {"a": 5.241, "b": 5.241, "c": 10.546}, "sites": [["Nb", "2m", 0, 0.26, 0], ["Nb", "2n", 0, 0.2431, 0.5], ["Nb", "2s", 0.5, 0, 0.1157], ["Nb", "2s", 0.5, 0, 0.3696], ["Nb", "4x", 0.2562, 0.5, 0.2389], ["Ni", "1f", 0.5, 0.5, 0], ["In", "1h", 0.5, 0.5, 0.5], ["In", "2q", 0, 0, 0.2499]], "relaxed_in": "r²SCAN", "starting_structure": "a guess, made by putting other elements into a known structure and scaling its cell"}, "ground_state": {"method": "r²SCAN", "program": "dft", "energy_above_hull_meV_per_atom": 55}, "notes_on_the_results": {"notes": ["By their coarse meshes of k-points, the list's energies can be several meV off.", "The magnetic order is undecided, since the lowest states are too close to rank with confidence. One of them has a net moment of 1.2 μB per formula unit, and the values are for another. Spins are parallel out to 10.48 Å, and opposed in all of the Ni–Ni pairs at 10.55 Å and in none at 11.72 Å. The spins form alternating (001) layers, 10.5 Å apart. DFT often gives a metal weak moments that the real one lacks, so this one's may not be real.", "This is the lowest state found from ten collinear starts. The list's distances and energies, per Ni, are from rougher runs with fewer k-points, on the structure relaxed from parallel spins. With the full k-points, and relaxed only where that promised a gain, this state lies 2.0 meV per Ni below parallel spins. Relaxing this order promised next to no gain, so its structure is the one to which the parallel start relaxed. The list leaves out the state without moments, which lies at +12.7."]}}